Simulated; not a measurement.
{"property": "wetting of a surface by a metal: the energies of its first pseudomorphic layers", "metal": "Ta", "substrate": "Au(110)", "series": ["Whole layers on Au(110), by the metal", "Whole layers of Ta, by the substrate"], "slab": "The slab was cut from the bulk crystal, and its lowest 3 atoms are held. Its cell has 11 atoms.", "method": "Plane-wave PAW DFT, with a dipole correction, a 17×12 k-mesh shifted off Γ and 0.15 eV of Gaussian smearing, from which the energies are extrapolated to none. r²SCAN+rVV10 (cutoff 450 eV) chose the structures. PBEsol (420 eV), rev-vdW-DF2 (420 eV) and RPBE (420 eV) relaxed those again wherever they give a value, with no wider search. Each of these has its own lattice constant. In the DFT code each final energy had a search for lower electronic states with collinear spins, which doesn't try every magnetic order. There is no spin–orbit, zero-point or thermal term, and no vibrations were calculated. The free atom is in each method's lowest state, which needn't be the real atom's.", "search": "Each layer has one atom in the face's smallest cell. It was relaxed from each deep hollow of the best stack so far. The stacks of two and three were also built whole on the clean slab, with each layer in either of its two deepest places, and relaxed. Each method then relaxed the best again from a shifted start with no symmetry, while the other places may be saddles. The buried layer began as the first, with its atom and the substrate's top one swapped. The face's smallest cell allows nothing with a longer period, such as a slightly denser or looser layer, a dislocation, a ripple, or an alloy or antiferromagnetic order within a layer, any of which could lie lower. The clean face is unreconstructed too, which favours wetting where the real one reconstructs.", "definitions": "A layer's energy is the best stack's with it less the best without it, for each atom, over the unstrained bulk metal. If the first is negative, a whole layer is lower than large islands on this bare surface, so the metal wets it in equilibrium. If it's positive, this pseudomorphic layer alone doesn't wet.", "known_errors": "This method missed our own mark against measurements. In r²SCAN+rVV10 the first layer's sign gave the observed growth in 29 of 35 pairs, and wrongly said 'wets' in 1 and 'does not wet' in 5, while guessing that metals alone are wetted gets 29. Most of the latter misses are cobalt's. Real growth needn't be in equilibrium, and no nitride or carbide was among those pairs. On twelve of their own faces, metals' layers, which should be zero, were within 0.04 eV of it (about 1% of their cohesive energies). The smallest cell can hold a layer that isn't stable. ", "layers'_energies_over_the_bulk_metal_eV": {"layer 1": {"r²SCAN+rVV10": 1.41, "PBEsol": 1.32, "rev-vdW-DF2": 1.35, "RPBE": 1.53}, "layer 2": {"r²SCAN+rVV10": 0.02, "PBEsol": 0.04, "rev-vdW-DF2": 0.05, "RPBE": 0.06}, "layer 3": {"r²SCAN+rVV10": 0.08, "PBEsol": 0.09, "rev-vdW-DF2": 0.04, "RPBE": 0.01}}, "agreement_on_the_sign": {"layer 1": "all 4 methods agree", "layer 2": "too close to tell, as a value is within 0.04 eV of zero", "layer 3": "too close to tell, as a value is within 0.04 eV of zero"}, "first_layer's_change_of_the_surface_energy_J_per_m2": {"r²SCAN+rVV10": 1.9, "PBEsol": 1.79, "rev-vdW-DF2": 1.79, "RPBE": 1.97}, "first_layer's_binding_against_free_atoms_eV": {"r²SCAN+rVV10": 6.89, "PBEsol": 7.61, "rev-vdW-DF2": 6.91, "RPBE": 5.94}, "first_layer_buried_under_the_substrate's_top_layer_over_lying_on_it_eV": {"r²SCAN+rVV10": -1.24, "PBEsol": -1.28, "rev-vdW-DF2": -1.22, "RPBE": -1.25}, "free_atom's_unpaired_electrons": {"r²SCAN+rVV10": 3.0, "PBEsol": 3.0, "rev-vdW-DF2": 3.0, "RPBE": 3.0}, "bulk_metal_cohesive_energy_eV": {"r²SCAN+rVV10": 8.31, "PBEsol": 8.93, "rev-vdW-DF2": 8.26, "RPBE": 7.48}, "in_r²SCAN+rVV10": {"surface_cell_ang": [[2.9, 0.0], [0.0, 4.101]], "bulk_metal": "bcc, with a = 3.294 Å", "principal_strains_of_the_layers_percent": {"against fcc (110) at the same volume per atom": [-1.2, -1.2]}, "clean_slab": {"work_function_eV": 4.99}, "with 1 layer": {"neighbours_beneath_from_the_first_layer_up": ["1 Au at 2.73 Å and 4 Au at 2.76 Å, and straight above Au at a depth of 2.73 Å"], "bader_charges_from_the_first_layer_up_e": [0.99], "Hirshfeld_moments_from_the_first_layer_up_muB": [0.0], "top_layer's_d_band_centre_within_-10_to_8_eV_of_the_Fermi_level_eV": 0.16, "work_function_eV": 4.23, "atoms_ang": ["Au 0.000 0.000 2.000", "Au 1.450 2.050 3.450", "Au 0.000 0.000 4.900", "Au 1.450 2.050 6.350", "Au 0.000 0.000 7.809", "Au 1.450 2.050 9.254", "Au 0.000 0.000 10.713", "Au 1.450 2.050 12.165", "Au 0.000 0.000 13.625", "Au 1.450 2.050 15.096", "Au 0.000 0.000 16.683", "Ta 1.450 2.050 17.822"]}, "with 2 layers": {"neighbours_beneath_from_the_first_layer_up": ["5 Au at 2.90 Å, and straight above Au at a depth of 2.90 Å", "1 Au at 2.86 Å and 4 Ta at 2.88 Å, and straight above Au at a depth of 2.86 Å"], "bader_charges_from_the_first_layer_up_e": [0.67, 0.1], "Hirshfeld_moments_from_the_first_layer_up_muB": [-0.05, 0.36], "top_layer's_d_band_centre_within_-10_to_8_eV_of_the_Fermi_level_eV": 0.89, "work_function_eV": 3.96, "atoms_ang": ["Au 0.000 0.000 2.000", "Au 1.450 2.050 3.450", "Au 0.000 0.000 4.900", "Au 1.450 2.050 6.349", "Au 0.000 0.000 7.810", "Au 1.450 2.050 9.250", "Au 0.000 0.000 10.715", "Au 1.450 2.050 12.158", "Au 0.000 0.000 13.620", "Au 1.450 2.050 15.088", "Au 0.000 0.000 16.547", "Ta 1.450 2.050 17.990", "Ta 2.900 4.101 19.407"]}, "with 3 layers": {"neighbours_beneath_from_the_first_layer_up": ["2 Au at 2.85 Å, 1 Au at 2.86 Å and 2 Au at 2.88 Å, and straight above Au at a depth of 2.86 Å", "2 Ta at 2.80 Å, 1 Au at 2.93 Å and 2 Ta at 3.12 Å", "2 Ta at 2.74 Å, 1 Ta at 2.90 Å and 2 Ta at 2.94 Å"], "bader_charges_from_the_first_layer_up_e": [0.76, 0.19, -0.1], "Hirshfeld_moments_from_the_first_layer_up_muB": [0.03, 0.04, 0.49], "top_layer's_d_band_centre_within_-10_to_8_eV_of_the_Fermi_level_eV": 0.93, "work_function_eV": 3.93, "atoms_ang": ["Au 0.000 0.000 2.000", "Au 1.450 2.050 3.450", "Au 0.000 0.000 4.900", "Au 1.449 2.050 6.350", "Au -0.002 0.000 7.810", "Au 1.448 2.050 9.254", "Au -0.003 0.000 10.716", "Au 1.445 2.050 12.162", "Au -0.007 -0.001 13.628", "Au 1.450 2.050 15.093", "Au 0.031 -0.001 16.584", "Ta 1.510 2.050 17.955", "Ta 3.282 4.100 19.496", "Ta 4.927 6.150 20.813"]}, "with the buried layer": {"top_atoms_ang": ["Au 0.000 0.000 13.647", "Au 1.450 2.050 15.070", "Ta 0.000 0.000 16.530", "Au 1.450 2.050 17.930"]}}, "run_times": ["r²SCAN+rVV10 relaxation of a bulk metal in the DFT code, 2 runs (1 atoms): 8 to 12 s each on 8 vCPUs (AMD EPYC).", "r²SCAN+rVV10 relaxation of a clean slab (11 atoms): 105 s on 16 vCPUs (AMD EPYC).", "r²SCAN+rVV10 relaxation of whole layers, with the search for lower states, in the DFT code, 17 runs (12 to 14 atoms): 177 to 2,289 s each on 8 vCPUs (AMD EPYC, AMD EPYC 9755, Intel Xeon).", "r²SCAN+rVV10 relaxation of whole layers from a shifted start, with no symmetry, in the DFT code, 4 runs (12 to 14 atoms): 113 to 484 s each on 8 vCPUs (AMD EPYC).", "PBEsol relaxation of a bulk metal in the DFT code, 2 runs (1 atoms): 7 to 8 s each on 8 vCPUs (AMD EPYC).", "PBEsol relaxation of a clean slab (11 atoms): 14 s on 16 vCPUs (AMD EPYC).", "PBEsol relaxation of whole layers, with the search for lower states, in the DFT code, 4 runs (12 to 14 atoms): 101 to 354 s each on 8 vCPUs (AMD EPYC).", "PBEsol relaxation of whole layers from a shifted start, with no symmetry, in the DFT code, 4 runs (12 to 14 atoms): 78 to 241 s each on 8 vCPUs (AMD EPYC).", "rev-vdW-DF2 relaxation of a bulk metal in the DFT code, 2 runs (1 atoms): 7 to 11 s each on 8 vCPUs (AMD EPYC).", "rev-vdW-DF2 relaxation of a clean slab (11 atoms): 14 s on 16 vCPUs (AMD EPYC).", "rev-vdW-DF2 relaxation of whole layers, with the search for lower states, in the DFT code, 4 runs (12 to 14 atoms): 97 to 580 s each on 8 vCPUs (AMD EPYC).", "rev-vdW-DF2 relaxation of whole layers from a shifted start, with no symmetry, in the DFT code, 4 runs (12 to 14 atoms): 87 to 166 s each on 8 vCPUs (AMD EPYC).", "RPBE relaxation of a bulk metal in the DFT code, 2 runs (1 atoms): 7 to 9 s each on 8 vCPUs (AMD EPYC).", "RPBE relaxation of a clean slab (11 atoms): 13 s on 16 vCPUs (AMD EPYC).", "RPBE relaxation of whole layers, with the search for lower states, in the DFT code, 4 runs (12 to 14 atoms): 102 to 573 s each on 8 vCPUs (AMD EPYC).", "RPBE relaxation of whole layers from a shifted start, with no symmetry, in the DFT code, 4 runs (12 to 14 atoms): 91 to 123 s each on 8 vCPUs (AMD EPYC).", "r²SCAN+rVV10 single point of a clean slab, with the search for lower states, in the DFT code (11 atoms): 83 s on 16 vCPUs (AMD EPYC).", "r²SCAN+rVV10 states of a free atom in the DFT code (1 atoms): 49 s on 8 vCPUs (AMD EPYC).", "PBEsol single point of a clean slab, with the search for lower states, in the DFT code (11 atoms): 58 s on 16 vCPUs (AMD EPYC).", "PBEsol states of a free atom in the DFT code (1 atoms): 16 s on 8 vCPUs (AMD EPYC).", "rev-vdW-DF2 single point of a clean slab, with the search for lower states, in the DFT code (11 atoms): 54 s on 16 vCPUs (AMD EPYC).", "rev-vdW-DF2 states of a free atom in the DFT code (1 atoms): 31 s on 8 vCPUs (AMD EPYC).", "RPBE single point of a clean slab, with the search for lower states, in the DFT code (11 atoms): 54 s on 16 vCPUs (AMD EPYC).", "RPBE states of a free atom in the DFT code (1 atoms): 17 s on 8 vCPUs (AMD EPYC)."]}